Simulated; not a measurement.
{"material": "I4/mmm Hf₃Te₂(001) on P-3m1 Ag₂BaS₂(0001)", "family": "metals on semiconductors and insulators", "design": {"substrate": "Ag2BaS2", "film": "Hf3Te2", "fit": 1}, "method": "One abrupt interface between two stoichiometric slabs in vacuum, at 0 K, with the film strained to the substrate. Indices are on the axes of each space group's standard setting. Each crystal was relaxed beforehand in r²SCAN+rVV10 in VASP. The learned potential PET-MAD ranked its faces and endings, and with D3 chose the arrangement, and but for magnetic metals and some other magnets set the film's thinning and inner displacements and each slab's far face, which DFT holds as they are. r²SCAN+rVV10 in our DFT code (PAW, 480 eV, dipole correction) relaxed up to 6 Å on each side of the interface, and the same atoms of each slab alone, for up to three pairs of endings. The values are those of the pair with the highest work of separation less the cost of its two cuts, which is the potential's less what the bare slabs gain in DFT. Band edges are those of the unstrained bulk crystals in HSE06, plus any spin–orbit shift from r²SCAN in VASP, lined up by the atoms' potentials in each slab's middle, and followed to the interface along any field there.", "check_against_measurements": {"summary": "The barriers were compared with published measurements on 249 pairs, whatever face was measured and with a pair's two barriers related by its measured gap, and were 0.45 eV off for electrons and 0.53 for holes (root mean square), with the largest misses on wide gaps. Their differences between two substrates under one metal beat predicting none, though for electrons only narrowly without the gaps of over 5 eV, but those between two metals on one substrate didn't: they were 0.44 eV off against 0.38, though 70% of those measured at 0.2 eV or more had the right sign. The works were compared with those of 62 pairs, mostly from liquid drops on ceramics or glass and then raised by 28% (the median by which the solid metals' calculated surface energies exceed their liquids' measured surface tensions), and were 0.76 J/m² too high on average, most of all on nitrides, SiC and diamond, and their differences were worse than predicting none (1.04 against 0.54 J/m²). The dipole is unchecked. Where two metals' barriers were calculated to differ by 0.65 eV or more, the measured difference was typically a third of that, so a ranking of metals is the calculation's, and may not hold in real contacts. The 25 electron barriers that were calculated at 0.6 eV or less, with 1.5 eV or more for holes, were 0.5 eV too low on average. About a fifth of the library was added after this comparison: most of its magnets, ordered alloys and semimetals, every crystal of over 24 atoms, and those with Pr, Nd or a noble gas. Eleven electron barriers with those metals, seven of them Cr's, were then 0.77 eV off, or 0.43 without Cr on BN, which was 2.2 eV too low. Three more were stopped unfinished.", "properties": {"electron barrier": {"bar": "missed, with an error in a change of substrate of 0.63 eV, against a bar of 0.40 and 1.31 for predicting no change", "least_change_taken_as_resolved": "0.65 eV"}, "hole barrier": {"bar": "missed, with an error in a change of substrate of 0.80 eV, against a bar of 0.40 and 1.71 for predicting no change", "least_change_taken_as_resolved": "0.8 eV"}}, "failed": {"a barrier's change between two metals on one substrate": "an error of 0.44 eV, against a bar of 0.40 and 0.38 for predicting no change", "work of separation": "an error in a change of 1.04 J/m², against a bar of 0.45 and 0.54 for predicting no change"}}, "warnings": ["Nothing tests how far the two crystals would react in time, or whether this interface could be grown. Other faces, endings or oxygen contents can give very different values."], "caution": "Some of these results are doubtful; see the notes after them.", "substrate": {"formula": "Ag2BaS2", "space_group": "P-3m1", "lattice_lengths_A": [4.353, 4.353, 7.203], "face": "(0001)", "cells_in_the_ending": 1, "outer_planes_before_relaxing": "Ag, S at 0.9 Å, Ba at 2.7 Å", "on_the_relaxed_bare_face": "each element's outermost atom lies at a depth of 0.0 Å for Ag, 0.5 Å for S and 2.4 Å for Ba", "hse06_gap_eV": 1.99, "r2scan_rvv10_gap_without_spin_orbit_coupling_eV": 1.36, "spin_orbit_coupling_included": true, "bare_ionisation_energy_eV": 5.6, "bare_electron_affinity_eV": 3.61}, "film": {"formula": "Hf3Te2", "space_group": "I4/mmm", "lattice_lengths_A": [3.68, 3.68, 18.276], "face": "(001)", "cells_in_the_ending": 1, "outer_planes_before_relaxing": "Te, Hf at 1.3 Å", "on_the_relaxed_bare_face": "each element's outermost atom lies at a depth of 0.0 Å for Te and 1.3 Å for Hf", "note": "The lattice lengths are the unstrained crystal's, and the bare levels the strained film's.", "bare_work_function_eV": 4.11}, "fit": "6 cells of Hf₃Te₂(001) on 5 of Ag₂BaS₂(0001), with [100] along [1-100], in 82.0 Å² and 160 atoms; the film is strained by +2.4% and −1.4% in the plane and −0.1% along its normal", "values": {"electron_barrier_eV": 1.01, "hole_barrier_eV": 0.98, "work_of_separation_J_per_m2": 0.55, "shortest_distance_across_A": 2.9, "interface_dipole_eV": -0.51}, "standard_errors": {}, "definitions": {"electron_barrier_eV": "The substrate's conduction edge less the Fermi level.", "hole_barrier_eV": "The Fermi level less the substrate's valence edge.", "work_of_separation_J_per_m2": "The energy to part the interface into two relaxed slabs, with the film still strained.", "shortest_distance_across_A": "The shortest distance between an atom of the substrate and one of the film.", "interface_dipole_eV": "How far joining raises the film's levels against the substrate's, from where a common vacuum level puts them."}, "search": ["the learned potential PET-MAD, with D3's dispersion, relaxed 32 placings, and has a work of separation of 0.59 J/m² for this one", "Ag₂BaS₂ ends, before relaxing and in one cell of its face, in Ag, S at 0.9 Å, Ba at 2.7 Å", "Hf₃Te₂ ends, before relaxing and in one cell of its face, in Te, Hf at 1.3 Å"], "other_endings": [], "bonding": "shortest distance across 2.90 Å (Te–Ag, the film's atom first); contacts within 1.17 times their covalent radii and 0.7 Å of both atoms' shortest: Te–Ag 4.9 per nm² at 2.90–3.02 Å", "structure": {"cell_A": [[0.0, 7.539, 0.0], [-10.882, -3.769, 0.0], [0.0, 0.0, 57.6]], "symbols": "Ag S Ba S Ag Ag S Ba S Ag Ag S Ba S Ag Ag S Ba S Ag Ag S Ba S Ag Ag S Ba S Ag Ag S Ba S Ag Ag S Ba S Ag Ag S Ba S Ag Ag S Ba S Ag Ag S Ba S Ag Ag S Ba S Ag Ag S Ba S Ag Ag S Ba S Ag Ag S Ba S Ag Ag S Ba S Ag Ag S Ba S Ag Ag S Ba S Ag Ag S Ba S Ag Ag S Ba S Ag Te Hf Hf Hf Te Te Hf Hf Hf Te Te Hf Hf Hf Te Te Hf Hf Hf Te Te Hf Hf Hf Te Te Hf Hf Hf Te Te Hf Hf Hf Te Te Hf Hf Hf Te Te Hf Hf Hf Te Te Hf Hf Hf Te Te Hf Hf Hf Te Te Hf Hf Hf Te", "substrate_atoms": 100, "positions_from_the_learned_potential_A": [[-6.53, 1.26, 6.62], [-8.7, 2.51, 7.09], [-8.7, 0.0, 9.02], [-6.53, 1.26, 10.86], [-8.71, 2.51, 11.74], [-6.53, 1.26, 13.52], [-8.71, 2.51, 14.39], [-8.71, 0.0, 16.24], [-6.53, 1.26, 18.08], [-8.71, 2.51, 18.95], [-6.53, 1.26, 20.73], [-8.71, 2.51, 21.59], [-8.71, 0.0, 23.44], [-6.53, 1.26, 25.28], [-8.71, 2.51, 26.15], [-6.53, 1.26, 27.93], [-8.71, 2.51, 28.8], [-8.71, -0.01, 30.66], [-6.54, 1.24, 32.52], [-8.68, 2.48, 33.17], [-2.17, 1.26, 6.62], [-4.35, 2.51, 7.09], [-4.35, 0.0, 9.02], [-2.17, 1.26, 10.86], [-4.35, 2.51, 11.74], [-2.18, 1.26, 13.52], [-4.35, 2.51, 14.39], [-4.35, 0.0, 16.24], [-2.18, 1.26, 18.08], [-4.35, 2.51, 18.95], [-2.18, 1.26, 20.73], [-4.35, 2.51, 21.59], [-4.35, 0.0, 23.44], [-2.18, 1.26, 25.28], [-4.35, 2.51, 26.15], [-2.18, 1.26, 27.93], [-4.35, 2.51, 28.8], [-4.36, -0.0, 30.66], [-2.18, 1.25, 32.51], [-4.34, 2.49, 33.23], [-4.35, 5.02, 6.62], [-6.53, -1.26, 7.09], [-6.53, 3.77, 9.02], [-4.35, 5.02, 10.86], [-6.53, -1.26, 11.74], [-4.35, 5.03, 13.52], [-6.53, -1.26, 14.39], [-6.53, 3.77, 16.24], [-4.35, 5.03, 18.08], [-6.53, -1.26, 18.95], [-4.35, 5.03, 20.73], [-6.53, -1.26, 21.59], [-6.53, 3.77, 23.44], [-4.35, 5.03, 25.28], [-6.53, -1.26, 26.15], [-4.35, 5.03, 27.93], [-6.53, -1.26, 28.8], [-6.52, 3.77, 30.66], [-4.34, 5.02, 32.51], [-6.54, -1.28, 33.24], [-8.7, -2.51, 6.62], [-10.88, -1.26, 7.09], [-10.88, 3.77, 9.02], [-8.7, -2.51, 10.86], [0.0, 2.51, 11.74], [-8.71, -2.51, 13.52], [0.0, 2.51, 14.39], [0.0, 0.0, 16.24], [-8.71, -2.51, 18.08], [0.0, 2.51, 18.95], [-8.71, -2.51, 20.73], [0.0, 2.51, 21.59], [0.0, 0.0, 23.44], [-8.71, -2.51, 25.28], [0.0, 2.51, 26.15], [-8.71, -2.51, 27.93], [-10.88, -1.26, 28.8], [-10.88, -3.77, 30.67], [-8.7, -2.51, 32.51], [-0.01, 2.5, 33.3], [-10.88, 1.26, 6.62], [-2.17, 6.28, 7.09], [-2.17, 3.77, 9.02], [-10.88, 1.26, 10.86], [-2.18, 6.28, 11.74], [0.0, 5.03, 13.52], [-2.18, 6.28, 14.39], [-2.18, 3.77, 16.24], [0.0, 5.03, 18.08], [-2.18, 6.28, 18.95], [0.0, 5.03, 20.73], [-2.18, 6.28, 21.59], [-2.18, 3.77, 23.44], [0.0, 5.03, 25.28], [-2.18, 6.28, 26.15], [0.0, 5.03, 27.93], [-2.17, 6.28, 28.8], [-2.17, 3.76, 30.66], [-0.0, 5.02, 32.54], [-2.2, 6.25, 33.18], [-10.85, 1.31, 50.98], [-9.04, -0.58, 49.67], [-10.86, 1.31, 47.99], [-9.04, -0.58, 46.3], [-10.86, 1.31, 44.99], [-9.04, -0.58, 41.89], [-10.86, 1.31, 40.58], [-9.04, -0.58, 38.88], [-10.86, 1.3, 37.22], [-1.78, -0.56, 35.93], [-10.85, -2.46, 50.98], [-9.04, 3.19, 49.67], [-10.86, -2.46, 47.99], [-9.04, 3.19, 46.3], [-10.86, -2.46, 44.99], [-9.04, 3.19, 41.89], [-10.86, -2.46, 40.58], [-9.03, 3.19, 38.9], [-10.86, -2.45, 37.21], [-1.79, 3.2, 35.87], [-3.6, 5.07, 50.98], [-1.79, 3.19, 49.67], [-3.6, 5.08, 47.99], [-1.79, 3.19, 46.3], [-3.6, 5.08, 44.99], [-1.79, 3.19, 41.89], [-3.6, 5.08, 40.58], [-1.78, 3.19, 38.89], [-3.61, 5.07, 37.22], [-5.4, -0.57, 35.88], [-3.6, 1.31, 50.98], [-1.79, -0.58, 49.67], [-3.6, 1.31, 47.99], [-1.79, -0.58, 46.3], [-3.6, 1.31, 44.99], [-1.79, -0.58, 41.89], [-3.6, 1.31, 40.58], [-1.79, -0.58, 38.9], [-3.6, 1.32, 37.22], [-5.43, 3.2, 35.88], [-7.22, -2.46, 50.98], [-5.42, 3.19, 49.67], [-7.23, -2.46, 47.99], [-5.42, 3.19, 46.3], [-7.23, -2.46, 44.99], [-5.42, 3.19, 41.89], [-7.23, -2.46, 40.58], [-5.43, 3.19, 38.89], [-7.23, -2.45, 37.2], [-9.04, -0.57, 35.86], [-7.22, 1.31, 50.98], [-5.42, -0.58, 49.67], [-7.23, 1.31, 47.99], [-5.42, -0.58, 46.3], [-7.23, 1.31, 44.99], [-5.42, -0.58, 41.89], [-7.23, 1.31, 40.58], [-5.42, -0.58, 38.89], [-7.23, 1.3, 37.21], [-9.06, 3.21, 35.92]], "relaxed_positions_A": [[-6.53, 1.26, 6.62], [-8.7, 2.51, 7.09], [-8.7, 0.0, 9.02], [-6.53, 1.26, 10.86], [-8.71, 2.51, 11.74], [-6.53, 1.26, 13.52], [-8.71, 2.51, 14.39], [-8.71, 0.0, 16.24], [-6.53, 1.26, 18.08], [-8.71, 2.51, 18.95], [-6.53, 1.26, 20.73], [-8.71, 2.51, 21.59], [-8.71, 0.0, 23.44], [-6.53, 1.26, 25.28], [-8.71, 2.51, 26.15], [-6.53, 1.26, 27.93], [-8.71, 2.51, 28.8], [-8.71, -0.0, 30.63], [-6.54, 1.25, 32.54], [-8.7, 2.49, 33.13], [-2.17, 1.26, 6.62], [-4.35, 2.51, 7.09], [-4.35, 0.0, 9.02], [-2.17, 1.26, 10.86], [-4.35, 2.51, 11.74], [-2.18, 1.26, 13.52], [-4.35, 2.51, 14.39], [-4.35, 0.0, 16.24], [-2.18, 1.26, 18.08], [-4.35, 2.51, 18.95], [-2.18, 1.26, 20.73], [-4.35, 2.51, 21.59], [-4.35, 0.0, 23.44], [-2.18, 1.26, 25.28], [-4.35, 2.51, 26.15], [-2.18, 1.26, 27.93], [-4.35, 2.51, 28.8], [-4.36, 0.0, 30.64], [-2.19, 1.26, 32.53], [-4.34, 2.49, 33.17], [-4.35, 5.02, 6.62], [-6.53, -1.26, 7.09], [-6.53, 3.77, 9.02], [-4.35, 5.02, 10.86], [-6.53, -1.26, 11.74], [-4.35, 5.03, 13.52], [-6.53, -1.26, 14.39], [-6.53, 3.77, 16.24], [-4.35, 5.03, 18.08], [-6.53, -1.26, 18.95], [-4.35, 5.03, 20.73], [-6.53, -1.26, 21.59], [-6.53, 3.77, 23.44], [-4.35, 5.03, 25.28], [-6.53, -1.26, 26.15], [-4.35, 5.03, 27.93], [-6.53, -1.26, 28.8], [-6.52, 3.77, 30.64], [-4.34, 5.02, 32.53], [-6.54, -1.28, 33.18], [-8.7, -2.51, 6.62], [-10.88, -1.26, 7.09], [-10.88, 3.77, 9.02], [-8.7, -2.51, 10.86], [0.0, 2.51, 11.74], [-8.71, -2.51, 13.52], [0.0, 2.51, 14.39], [0.0, 0.0, 16.24], [-8.71, -2.51, 18.08], [0.0, 2.51, 18.95], [-8.71, -2.51, 20.73], [0.0, 2.51, 21.59], [0.0, 0.0, 23.44], [-8.71, -2.51, 25.28], [0.0, 2.51, 26.15], [-8.71, -2.51, 27.93], [-10.88, -1.26, 28.79], [-10.88, -3.77, 30.65], [-8.7, -2.51, 32.53], [-0.0, 2.5, 33.19], [-10.88, 1.26, 6.62], [-2.17, 6.28, 7.09], [-2.17, 3.77, 9.02], [-10.88, 1.26, 10.86], [-2.18, 6.28, 11.74], [0.0, 5.03, 13.52], [-2.18, 6.28, 14.39], [-2.18, 3.77, 16.24], [0.0, 5.03, 18.08], [-2.18, 6.28, 18.95], [0.0, 5.03, 20.73], [-2.18, 6.28, 21.59], [-2.18, 3.77, 23.44], [0.0, 5.03, 25.28], [-2.18, 6.28, 26.15], [0.0, 5.03, 27.93], [-2.18, 6.28, 28.8], [-2.17, 3.77, 30.64], [-0.0, 5.02, 32.55], [-2.19, 6.26, 33.14], [-10.85, 1.3, 51.02], [-9.04, -0.58, 49.71], [-10.86, 1.3, 48.03], [-9.04, -0.58, 46.34], [-10.86, 1.31, 45.03], [-9.04, -0.58, 41.93], [-10.86, 1.31, 40.62], [-9.04, -0.58, 38.92], [-10.86, 1.3, 37.25], [-1.78, -0.57, 35.92], [-10.85, -2.47, 51.02], [-9.04, 3.19, 49.71], [-10.86, -2.46, 48.03], [-9.04, 3.19, 46.34], [-10.86, -2.46, 45.03], [-9.04, 3.19, 41.93], [-10.86, -2.46, 40.62], [-9.04, 3.19, 38.92], [-10.86, -2.45, 37.23], [-1.79, 3.2, 35.89], [-3.6, 5.07, 51.02], [-1.79, 3.19, 49.71], [-3.6, 5.07, 48.03], [-1.79, 3.19, 46.34], [-3.6, 5.08, 45.03], [-1.79, 3.19, 41.93], [-3.6, 5.08, 40.62], [-1.79, 3.19, 38.92], [-3.6, 5.07, 37.24], [-5.41, -0.57, 35.89], [-3.6, 1.3, 51.02], [-1.79, -0.58, 49.71], [-3.6, 1.3, 48.03], [-1.79, -0.58, 46.34], [-3.6, 1.31, 45.03], [-1.79, -0.58, 41.93], [-3.6, 1.31, 40.62], [-1.79, -0.58, 38.92], [-3.6, 1.31, 37.23], [-5.42, 3.2, 35.89], [-7.22, -2.47, 51.02], [-5.41, 3.19, 49.71], [-7.23, -2.46, 48.03], [-5.42, 3.19, 46.34], [-7.23, -2.46, 45.03], [-5.41, 3.19, 41.93], [-7.23, -2.46, 40.62], [-5.42, 3.19, 38.92], [-7.23, -2.46, 37.22], [-9.04, -0.57, 35.89], [-7.22, 1.3, 51.02], [-5.41, -0.58, 49.71], [-7.23, 1.3, 48.03], [-5.42, -0.58, 46.34], [-7.23, 1.31, 45.03], [-5.41, -0.58, 41.93], [-7.23, 1.31, 40.62], [-5.42, -0.58, 38.92], [-7.23, 1.3, 37.23], [-9.05, 3.2, 35.92]], "largest_force_eV_per_A": 0.049}, "notes_on_the_results": {"known_limit": "Against measurements of liquid metals on crystals with a gap, this method's works of separation did worse than predicting no change. They are those of ideal, clean faces, and can be many times the measured ones, above all on diamond, SiC and nitrides. "}, "run_times": ["structure search with the learned potential PET-MAD and D3 (160 atoms): 222 s on 16 vCPUs (AMD EPYC).", "r²SCAN+rVV10 potentials and edges of a bulk crystal in our DFT code (5 atoms): 6 s on 16 vCPUs (AMD EPYC).", "HSE06 band edges of a bulk crystal in our DFT code (5 atoms): 7 s on 16 vCPUs (AMD EPYC).", "r²SCAN+rVV10 relaxation of a slab in our DFT code, 3 runs (60 to 160 atoms): 30 to 626 s each on 16 vCPUs (AMD EPYC).", "r²SCAN+rVV10 single point of a slab in our DFT code (160 atoms): 743 s on 60 vCPUs (Intel Xeon).", "r²SCAN+rVV10 single point of a slab in our DFT code, 2 runs (60 to 100 atoms): 74 to 164 s each on 16 vCPUs (AMD EPYC)."]}